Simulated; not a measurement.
{"formula": "Ra4RhI4", "space_group": "C2/m", "property": "plasma frequency and Fermi velocity", "method": {"name": "r²SCAN+rVV10", "program": "The DFT code and BoltzTraP2 26.3.1", "known_error": "In our tests on 28 metals, its plasma frequencies missed the measured ones by 13% in the median and were mostly too high, most of all in the magnets Fe and FeSn, at 1.7 and 2.6 times the measured."}, "notes": ["BoltzTraP2 interpolated the bands from 1016 irreducible k-points. The sums over the Fermi surface are at 300 K, without spin–orbit coupling. The plasma frequency is Drude's, unscreened. All electrons are taken to have one mean free path λ, which isn't calculated. Correlations that make electrons heavier are left out.", "The remaining notes are on the crystal's structure and ground state.", "Nearly all the compounds of Ra from which the hull is built are copies of like elements' compounds, so a missing competing phase is likelier than usual."], "caution": "Some of these results are doubtful; see the notes after them.", "values": {"plasma_frequency_eV": 1.51, "rms_fermi_velocity_1e5_m_per_s": 3.92, "resistivity_times_mean_free_path_1e-16_ohm_m2": 84.8, "lowest_plasma_frequency_eV": 0.19, "highest_plasma_frequency_eV": 2.59, "resistivity_times_mean_free_path_along_best_axis_1e-16_ohm_m2": 28.9, "resistivity_times_mean_free_path_along_worst_axis_1e-16_ohm_m2": null}, "structure": {"cell": {"a": 17.529, "b": 4.824, "c": 11.567, "beta": 119.13}, "sites": [["Ra", "4i", 0.1678, 0, 0.2619], ["Ra", "4i", 0.4244, 0, 0.1109], ["Rh", "2a", 0, 0, 0], ["I", "4i", 0.2106, 0, 0.812], ["I", "4i", 0.387, 0, 0.5621]], "relaxed_in": "r²SCAN+rVV10", "starting_structure": "a guess, made by putting other elements into another crystal's structure, with its cell estimated from like compounds, by learned potentials and a fit to DFT's volumes"}, "ground_state": {"method": "r²SCAN+rVV10", "program": "dft", "energy_above_hull_meV_per_atom": 39, "magnetic_order": "none"}, "notes_on_the_results": {"notes": ["The plasma frequency is 2.59 eV along b, 0.33 at 10° from the normal to the bc plane and 0.19 at 10° from c, with a root mean square of 1.51. On their own k-mesh, these sums have 0.27 states per eV and atom at the Fermi level.", "The resistivity times λ is 28.9 × 10⁻¹⁶ Ω m² along b, 1700 at 10° from the normal to the bc plane and 5200 at 10° from c, with a harmonic mean of 84.8. A product of over 999 isn't given as a value, since it is only rough, and the k-mesh's noise can make it far too low.", "A plasma frequency under 0.2 eV may be mostly the k-mesh's noise.", "Its free electrons move almost only along one direction. Such a metal often opens a gap by a Peierls distortion, which needs a larger cell or less symmetry than the relaxation allows."]}, "run_times": {"this_property": ["r²SCAN+rVV10 single point with band energies, 7 runs (9 atoms, 108 k-points): from 42 s (bands at 58 k-points) to 3.8 min (bands at 1,016 k-points) on 16 vCPUs, summing to 12 min.", "BoltzTraP2, band interpolation and Boltzmann transport, 4 runs (9 atoms): from 2 s (3 bands, 58 irreducible k-points) to 9 s (3 bands, 1,016 irreducible k-points) on 4 vCPUs (Intel Xeon), summing to 16 s.", "Together these used 3.1 vCPU-hours."]}}